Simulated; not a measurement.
{"series": "Adsorption of chlorinating gases on a free monolayer of MoS₂, beyond DFT", "what_changes": "the gas", "about": "These values are gathered from the members' own records, and the series may have further members that aren't given here. A pair of members is compared in the methods that have both. The methods disagree on it if two put it in opposite orders, each by more than any stated margin, and it's otherwise too close to tell if one is within that margin. Signs are counted likewise. A percentage is null where the mean size is within the margin. Agreement between methods doesn't show that they're right.", "quantities": [{"quantity": "adsorption energy, in eV", "methods_and_checks": ["Plane-wave PAW DFT, with one adsorbate in a periodic slab's cell. A learned potential proposed the poses, r²SCAN+rVV10 relaxed the best, and the other functionals took its lowest structure, which they relaxed again on metals and left as it was elsewhere, so another form may be lower in them. Each value is for the lowest structure found in which the adsorbate stays whole, counted from the clean slab and the free adsorbate, and is negative for binding. A member that reacted in every start, or in effect in its lowest structure, is missing. Reactions weren't searched for and no barrier was calculated, so a member with no remark on a lower product may be only metastable too. Members can also differ in their cell, as each one's coverage shows, and unlike surfaces in their slab's thickness and in how fully they're ended. The methods beyond DFT are single points on r²SCAN+rVV10's structures. The RPA takes the whole slab and PBEsol's orbitals, and rSE adds renormalised single excitations. A CCSD(T)-corrected value is RPA+rSE's on the slab, or failing that r²SCAN+rVV10's, plus CCSD(T)'s difference from it on a capped cluster."], "members": [{"member": "HCl", "note": "0.7 per nm²; hydrogen-bonded; in r²SCAN+rVV10 its class is unchecked against measurements; in RPA+rSE its class is unchecked against measurements", "RPA+rSE": -0.14, "RPA": -0.1, "r²SCAN+rVV10": -0.16, "rev-vdW-DF2": -0.16, "RPBE-D3": -0.19, "HSE06-D3": -0.23, "ωB97M-V": -0.16}, {"member": "BCl3", "note": "0.7 per nm²; no bond to the surface; in r²SCAN+rVV10 its class is unchecked against measurements; in RPA+rSE its class is unchecked against measurements", "RPA+rSE": -0.35, "RPA": -0.31, "r²SCAN+rVV10": -0.36, "rev-vdW-DF2": -0.35, "RPBE-D3": -0.38, "HSE06-D3": -0.54, "ωB97M-V": -0.44}], "agreement": {"margin": 0.05, "all methods": {"on_each_member's_sign": {"agree": 2, "disagree": 0}, "on_each_pair's_order": {"agree": 1, "disagree": 0}}, "RPA against RPA+rSE": {"on_each_member's_sign": {"agree": 2, "disagree": 0}, "on_each_pair's_order": {"agree": 1, "disagree": 0}, "mean_difference": 0.04, "mean_absolute_difference_as_percent_of_the_mean_size": 16.3, "mean_absolute_difference_in_changes_between_members_as_percent_of_their_mean_size": 0.0}, "r²SCAN+rVV10 against RPA+rSE": {"on_each_member's_sign": {"agree": 2, "disagree": 0}, "on_each_pair's_order": {"agree": 1, "disagree": 0}, "mean_difference": -0.015, "mean_absolute_difference_as_percent_of_the_mean_size": 6.1, "mean_absolute_difference_in_changes_between_members_as_percent_of_their_mean_size": 4.8}, "rev-vdW-DF2 against RPA+rSE": {"on_each_member's_sign": {"agree": 2, "disagree": 0}, "on_each_pair's_order": {"agree": 1, "disagree": 0}, "mean_difference": -0.01, "mean_absolute_difference_as_percent_of_the_mean_size": 4.1, "mean_absolute_difference_in_changes_between_members_as_percent_of_their_mean_size": 9.5}, "RPBE-D3 against RPA+rSE": {"on_each_member's_sign": {"agree": 2, "disagree": 0}, "on_each_pair's_order": {"agree": 1, "disagree": 0}, "mean_difference": -0.04, "mean_absolute_difference_as_percent_of_the_mean_size": 16.3, "mean_absolute_difference_in_changes_between_members_as_percent_of_their_mean_size": 9.5}, "HSE06-D3 against RPA+rSE": {"on_each_member's_sign": {"agree": 2, "disagree": 0}, "on_each_pair's_order": {"agree": 1, "disagree": 0}, "mean_difference": -0.14, "mean_absolute_difference_as_percent_of_the_mean_size": 57.1, "mean_absolute_difference_in_changes_between_members_as_percent_of_their_mean_size": 47.6}, "ωB97M-V against RPA+rSE": {"on_each_member's_sign": {"agree": 2, "disagree": 0}, "on_each_pair's_order": {"agree": 1, "disagree": 0}, "mean_difference": -0.055, "mean_absolute_difference_as_percent_of_the_mean_size": 22.4, "mean_absolute_difference_in_changes_between_members_as_percent_of_their_mean_size": 33.3}}}]}